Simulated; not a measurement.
{"formula": "Ba2Ca3Sb4", "space_group": "P2_1/c", "property": "effective masses", "method": {"name": "r²SCAN+rVV10 without spin–orbit coupling or phonons, as the bare bands' conductivity masses, averaged over each edge's carriers at 300 K", "program": "The DFT code and BoltzTraP2 26.3.1", "known_error": "In our tests against HSE06 with spin–orbit coupling, r²SCAN's mean masses were 8% off for the electrons of 12 semiconductors and 13% off for the holes of nine, which were mostly too light."}, "notes": ["A carrier's mass is the harmonic mean over directions.", "The distance to the next band is the least at one k-point, among the states within 0.1 eV of the edge.", "Spin–orbit coupling on its heavy atoms can change the masses markedly.", "Coordinates of k are in the reciprocal axes of the conventional cell.", "The remaining notes are on the crystal's structure and ground state.", "Without spin–orbit coupling, a narrow gap in r²SCAN+rVV10 of a compound of Sb, Te, Hg or Tl can be too wide as well as too narrow."], "caution": "Some of these results are doubtful; see the notes after them.", "structure": {"cell": {"a": 8.249, "b": 9.085, "c": 8.543, "beta": 108.26}, "sites": [["Ba", "4e", 0.3043, 0.1751, 0.4438], ["Ca", "2a", 0, 0, 0], ["Ca", "4e", 0.2321, 0.6434, 0.2156], ["Sb", "4e", 0.0118, 0.6487, 0.8397], ["Sb", "4e", 0.4176, 0.5378, 0.6259]], "relaxed_in": "r²SCAN+rVV10", "starting_structure": "a guess, made by putting other elements into another crystal's structure, and relaxing or resizing it with learned potentials"}, "values": {"electron_mass_mₑ": 2.9, "electron_masses_by_direction_mₑ": {"along a": 1.5, "normal to the ab plane": 5.0, "along b": 6.6}, "electron_density_of_states_mass_mₑ": 5.1, "effective_density_of_conduction_states_at_300_K_per_cm3": 2.9e+20, "conduction_bottom_at": "zone-boundary point k = (0.5, 0, 0)", "distance_to_the_next_conduction_band_eV": 0.0, "hole_mass_mₑ": 0.81, "hole_masses_by_direction_mₑ": {"along b": 0.48, "along c": 0.74, "normal to the bc plane": 3.5}, "hole_density_of_states_mass_mₑ": 1.6, "effective_density_of_valence_states_at_300_K_per_cm3": 5.1e+19, "valence_top_at": "near k = (0.14, 0, −0.05)", "distance_to_the_next_valence_band_eV": 0.0}, "ground_state": {"method": "r²SCAN+rVV10", "program": "dft", "energy_above_hull_meV_per_atom": 0, "magnetic_order": "none"}, "notes_on_the_results": {"notes": ["The valence band comes within 0.02 eV of its top at the zone-boundary point k = (0.5, 0, 0) too.", "HSE06 puts the conduction bottom near k = (0.36, 0.07, −0.53), so the electrons' masses may differ from these.", "HSE06 puts the valence top at Γ, so the holes' masses may differ from these."]}, "run_times": {"this_property": ["r²SCAN+rVV10 single point with band energies, 7 runs (18 atoms, 40 k-points): from 12 s (bands at 1 k-point) to 96 s (bands at 218 k-points) on 16 vCPUs (AMD EPYC), summing to 5.7 min.", "BoltzTraP2, band interpolation and Boltzmann transport (18 atoms, 5 bands, 733 irreducible k-points): 14 s on 4 vCPUs (AMD EPYC).", "Together these used 92 vCPU-minutes."]}}